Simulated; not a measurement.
{"formula": "KOsF8", "space_group": "P4/nmm", "property": "a calculation that gave no result", "of": {"calculation": "magnetocrystalline anisotropy", "settings": {"functional": "r2SCAN", "self-consistent": false}}, "method": {"name": "magnetocrystalline anisotropy, for the crystal as relaxed in r²SCAN", "program": "dft"}, "notes": ["The remaining notes are on the crystal's structure and ground state.", "The magnetic orders were compared without spin–orbit coupling, which is strong on Os, and can change which is lowest.", "r²SCAN can choose the wrong magnetic order, or give one to a crystal that really has none."], "caution": "The crystal's structure or ground state is in some doubt; see the notes after the results.", "structure": {"origin_choice": 2, "cell": {"a": 7.34, "c": 4.931}, "sites": [["K", "2a", 0.75, 0.25, 0], ["Os", "2c", 0.25, 0.25, 0.3884], ["F", "8i", 0.25, 0.0303, 0.5896], ["F", "8j", 0.0955, 0.0955, 0.1787]], "relaxed_in": "r²SCAN", "starting_structure": "a guess, made by putting other elements into another crystal's structure, and relaxing or resizing it with learned potentials"}, "ground_state": {"method": "r²SCAN", "program": "dft", "energy_above_hull_meV_per_atom": 0, "magnetic_order": "antiferromagnetic"}, "notes_on_the_results": {"notes": ["The anisotropy is not settled, since the spins' response to spin–orbit coupling could not be solved in second variation. Self-consistent runs, which don't need that response, weren't made.", "The remaining notes are on the crystal's structure and ground state.", "Without a U, the gap in r²SCAN of a compound with moments on an open d shell can be several times too narrow."]}, "run_times": {"this_calculation": ["r²SCAN single point with force-theorem magnetic anisotropy, stopped by an error (40 atoms, 3×3×3 k-mesh, spin-polarised): 25 s on 16 vCPUs (AMD EPYC).", "r²SCAN single point (40 atoms, 3×3×3 k-mesh, spin-polarised): 16 s on 16 vCPUs (Intel Xeon).", "pymatgen, Ewald sums of magnetic dipoles: 1 s on 4 vCPUs (AMD EPYC).", "Together these used 11 vCPU-minutes."]}}